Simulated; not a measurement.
{"material": "P6₃/mmc Na₃Sb(0001) on Pmc2₁ InGaN₂(100) [wurtzite (11-20)]", "family": "junctions of semiconductors and insulators", "design": {"substrate": "InGaN2", "film": "Na3Sb", "fit": 1}, "method": "One abrupt interface between two stoichiometric slabs in vacuum, at 0 K, with the film strained to the substrate. Indices are on the axes of each space group's standard setting. Each crystal was relaxed beforehand in r²SCAN+rVV10 in VASP. The learned potential PET-MAD ranked its faces and endings, and with D3 chose the arrangement, and but for magnetic metals and some other magnets set the film's thinning and inner displacements and each slab's far face, which DFT holds as they are. r²SCAN+rVV10 in our DFT code (PAW, 480 eV, dipole correction) relaxed up to 6 Å on each side of the interface, and the same atoms of each slab alone, for up to three pairs of endings. The values are those of the pair with the highest work of separation less the cost of its two cuts, which is the potential's less what the bare slabs gain in DFT. Band edges are those of the unstrained bulk crystals in HSE06, plus any spin–orbit shift from r²SCAN in VASP, lined up by the atoms' potentials in each slab's middle, and followed to the interface along any field there.", "check_against_measurements": {"summary": "The valence offsets were compared with published measurements on 103 pairs, whatever face was measured, and the conduction offsets on 40, many of them derived from measured gaps. They were 0.91 and 0.93 eV off (root mean square). Half of the valence offsets were within 0.38 eV, but 19 missed by over 1 eV, and the worst by 3.9 eV. Sorted afterwards, those with a face that is said to be made neutral by a partly filled plane, or with a warning of a field, did no better than predicting no change, and those with a gap of over 6 eV were about 1.2 eV off. The work and the dipole are unchecked. About a fifth of the library was added after this comparison: most of its magnets, ordered alloys and semimetals, every crystal of over 24 atoms, and those with Pr, Nd or a noble gas.", "properties": {"valence offset": {"bar": "missed, with a mean error in a change of 0.92 eV, against a bar of 0.35 and 1.76 for predicting no change", "least_change_taken_as_resolved": "0.95 eV"}, "conduction offset": {"bar": "missed, with a mean error in a change of 0.70 eV, against a bar of 0.35 and 1.42 for predicting no change", "least_change_taken_as_resolved": "0.95 eV"}}}, "warnings": ["Under this face, InGaN₂'s ordered cell has planes with unlike shares of In and Ga, where a random alloy's are alike. So its bare levels and the values belong to this ordering and ending, and needn't be the alloy's.", "InGaN₂ is a small ordered cell, which stands for a crystal whose mixed atoms are usually disordered. Its gap and band edges may differ from a random one's by a few tenths of an eV.", "Nothing tests how far the two crystals would react in time, or whether this interface could be grown. Other faces, endings or oxygen contents can give very different values."], "caution": "Some of these results are doubtful; see the notes after them.", "substrate": {"formula": "InGaN2", "space_group": "Pmc2_1", "lattice_lengths_A": [3.341, 5.848, 5.45], "face": "(100)", "cells_in_the_ending": 1, "outer_planes_before_relaxing": "In₂N₂, Ga₂N₂ at 1.7 Å", "on_the_relaxed_bare_face": "each element's outermost atom lies at a depth of 0.0 Å for N, 0.1 Å for In and 1.6 Å for Ga", "hse06_gap_eV": 1.59, "r2scan_rvv10_gap_without_spin_orbit_coupling_eV": 0.82, "spin_orbit_coupling_included": true, "bare_ionisation_energy_eV": 5.53, "bare_electron_affinity_eV": 3.94}, "film": {"formula": "Na3Sb", "space_group": "P6_3/mmc", "lattice_lengths_A": [5.298, 5.298, 9.427], "face": "(0001)", "cells_in_the_ending": 1, "outer_planes_before_relaxing": "Na, NaSb at 1.6 Å", "on_the_relaxed_bare_face": "each element's outermost atom lies at a depth of 0.0 Å for Na and 1.4 Å for Sb", "note": "The lattice lengths are the unstrained crystal's, and the bare levels the strained film's.", "hse06_gap_eV": 0.89, "r2scan_rvv10_gap_without_spin_orbit_coupling_eV": 0.99, "spin_orbit_coupling_included": true, "bare_ionisation_energy_eV": 2.93, "bare_electron_affinity_eV": 2.04}, "fit": "4 cells of Na₃Sb(0001) on 3 of InGaN₂(100), with [11-20] along [001], in 95.6 Å² and 248 atoms; the film is strained by +2.9% and −4.4% in the plane and +0.5% along its normal", "values": {"valence_offset_eV": 0.76, "conduction_offset_eV": 0.05, "work_of_separation_J_per_m2": 0.95, "shortest_distance_across_A": 2.21, "interface_dipole_eV": -1.85, "alignment": "between types I and II, as the two conduction edges are nearly level"}, "standard_errors": {}, "definitions": {"valence_offset_eV": "The film's valence edge less the substrate's.", "conduction_offset_eV": "The film's conduction edge less the substrate's.", "work_of_separation_J_per_m2": "The energy to part the interface into two relaxed slabs, with the film still strained.", "shortest_distance_across_A": "The shortest distance between an atom of the substrate and one of the film.", "interface_dipole_eV": "How far joining raises the film's levels against the substrate's, from where a common vacuum level puts them."}, "search": ["the learned potential PET-MAD, with D3's dispersion, relaxed 32 placings of 2 pairs of endings, and has a work of separation of 0.90 J/m² for this one", "InGaN₂ ends, before relaxing and in one cell of its face, in In₂N₂, Ga₂N₂ at 1.7 Å", "Na₃Sb ends, before relaxing and in one cell of its face, in Na, NaSb at 1.6 Å", "InGaN₂'s indices are on its ordered cell's axes, and its (100) is the (11-20) face of its parent wurtzite"], "other_endings": ["in the same DFT with InGaN₂ ending in Ga₂N₂, In₂N₂ at 1.7 Å, which ranks 0.28 J/m² behind: valence offset +1.65 eV, conduction offset +0.94 eV, dipole −2.13 eV and work of separation 0.67 J/m², with a bare ionisation energy of 6.71 eV for InGaN₂ and Na–N nearest across (its joined cell's furthest atom, of Na, moved 1.34 Å; less sure, for a field in a slab, charge in r²SCAN's own bands and a rearranged joined cell)"], "bonding": "shortest distance across 2.21 Å (Na–N, the film's atom first); contacts within 1.17 times their covalent radii and 0.7 Å of both atoms' shortest: Na–N 7.3 per nm² at 2.21–2.61 Å, Na–In 4.2 per nm² at 2.83–3.25 Å, Na–Ga 1.0 per nm² at 2.97 Å, Sb–In 3.1 per nm² at 3.03–3.07 Å", "structure": {"cell_A": [[5.45, 0.0, 0.0], [0.0, 17.545, 0.0], [0.0, 0.0, 60.48]], "symbols": "Ga Ga N N In In N N Ga Ga N N In In N N Ga Ga N N In In N N Ga Ga N N In In N N Ga Ga N N In In N N Ga Ga N N In In N N Ga Ga N N In In N N Ga Ga N N In In N N Ga Ga N N In In N N Ga Ga N N In In N N Ga Ga N N In In N N Ga Ga N N In In N N Ga Ga N N In In N N Ga Ga N N In In N N Ga Ga N N In In N N Ga Ga N N In In N N Ga Ga N N In In N N Ga Ga N N In In N N Ga Ga N N In In N N Ga Ga N N In In N N Ga Ga N N In In N N Na Na Sb Na Na Na Sb Na Na Na Sb Na Na Na Sb Na Na Na Sb Na Na Na Sb Na Na Na Sb Na Na Na Sb Na Na Na Sb Na Na Na Sb Na Na Na Sb Na Na Na Sb Na Na Na Sb Na Na Na Sb Na Na Na Sb Na Na Na Sb Na Na Na Sb Na Na Na Sb Na Na Na Sb Na Na Na Sb Na", "substrate_atoms": 168, "positions_from_the_learned_potential_A": [[2.82, 3.64, 7.93], [0.09, 2.21, 7.93], [4.62, 3.78, 7.6], [1.89, 2.07, 7.61], [5.43, 4.88, 9.24], [2.7, 0.97, 9.24], [2.15, 4.76, 9.35], [4.87, 1.09, 9.35], [2.74, 3.85, 11.02], [0.01, 2.0, 11.02], [4.68, 3.78, 10.97], [1.96, 2.07, 10.97], [0.0, 4.84, 12.66], [2.73, 1.01, 12.66], [2.17, 4.77, 12.66], [4.9, 1.08, 12.66], [2.73, 3.86, 14.33], [0.01, 1.99, 14.33], [4.68, 3.76, 14.33], [1.95, 2.09, 14.33], [0.0, 4.84, 16.0], [2.73, 1.01, 16.0], [2.17, 4.77, 16.0], [4.9, 1.08, 16.0], [2.73, 3.86, 17.67], [0.01, 1.99, 17.67], [4.68, 3.76, 17.67], [1.95, 2.09, 17.67], [0.0, 4.84, 19.34], [2.73, 1.01, 19.34], [2.17, 4.77, 19.34], [4.9, 1.08, 19.34], [2.73, 3.86, 21.01], [0.01, 1.99, 21.01], [4.68, 3.76, 21.01], [1.95, 2.09, 21.01], [0.0, 4.84, 22.68], [2.73, 1.01, 22.68], [2.17, 4.77, 22.68], [4.9, 1.08, 22.68], [2.73, 3.86, 24.35], [0.01, 1.99, 24.35], [4.68, 3.76, 24.35], [1.95, 2.09, 24.35], [5.4, 4.82, 26.08], [2.68, 1.01, 26.05], [2.13, 4.77, 26.0], [4.86, 1.09, 26.01], [2.59, 3.8, 27.66], [5.33, 1.99, 27.72], [4.54, 3.77, 27.78], [1.83, 2.04, 27.75], [5.23, 4.8, 29.56], [2.59, 1.01, 29.49], [1.89, 4.68, 29.23], [4.72, 1.1, 29.33], [2.82, 9.48, 7.93], [0.09, 8.06, 7.93], [4.62, 9.63, 7.6], [1.89, 7.91, 7.61], [5.43, 10.72, 9.24], [2.7, 6.82, 9.24], [2.15, 10.61, 9.35], [4.87, 6.94, 9.35], [2.74, 9.7, 11.02], [0.01, 7.85, 11.02], [4.68, 9.63, 10.97], [1.96, 7.92, 10.97], [0.0, 10.69, 12.66], [2.73, 6.86, 12.66], [2.17, 10.62, 12.66], [4.9, 6.93, 12.66], [2.73, 9.71, 14.33], [0.01, 7.84, 14.33], [4.68, 9.61, 14.33], [1.95, 7.93, 14.33], [0.0, 10.69, 16.0], [2.73, 6.86, 16.0], [2.17, 10.62, 16.0], [4.9, 6.93, 16.0], [2.73, 9.71, 17.67], [0.01, 7.84, 17.67], [4.68, 9.61, 17.67], [1.95, 7.93, 17.67], [0.0, 10.69, 19.34], [2.73, 6.86, 19.34], [2.17, 10.62, 19.34], [4.9, 6.93, 19.34], [2.73, 9.71, 21.01], [0.01, 7.84, 21.01], [4.68, 9.61, 21.01], [1.95, 7.93, 21.01], [0.0, 10.69, 22.68], [2.73, 6.86, 22.68], [2.17, 10.62, 22.68], [4.9, 6.93, 22.68], [2.73, 9.71, 24.35], [0.01, 7.84, 24.35], [4.68, 9.61, 24.35], [1.95, 7.93, 24.35], [0.03, 10.67, 26.05], [2.72, 6.86, 25.98], [2.21, 10.61, 26.02], [4.89, 6.92, 26.01], [2.81, 9.75, 27.68], [5.44, 7.81, 27.69], [4.77, 9.62, 27.8], [1.95, 7.97, 27.71], [0.28, 10.66, 29.49], [2.75, 6.52, 29.02], [2.39, 10.64, 29.35], [4.78, 6.93, 29.28], [2.82, 15.33, 7.93], [0.09, 13.91, 7.93], [4.62, 15.48, 7.6], [1.89, 13.76, 7.61], [5.43, 16.57, 9.24], [2.7, 12.67, 9.24], [2.15, 16.46, 9.35], [4.87, 12.78, 9.35], [2.74, 15.54, 11.02], [0.01, 13.7, 11.02], [4.68, 15.48, 10.97], [1.96, 13.76, 10.97], [0.0, 16.53, 12.66], [2.73, 12.71, 12.66], [2.17, 16.47, 12.66], [4.9, 12.77, 12.66], [2.73, 15.56, 14.33], [0.01, 13.68, 14.33], [4.68, 15.46, 14.33], [1.95, 13.78, 14.33], [0.0, 16.53, 16.0], [2.73, 12.71, 16.0], [2.17, 16.47, 16.0], [4.9, 12.77, 16.0], [2.73, 15.56, 17.67], [0.01, 13.68, 17.67], [4.68, 15.46, 17.67], [1.95, 13.78, 17.67], [0.0, 16.53, 19.34], [2.73, 12.71, 19.34], [2.17, 16.47, 19.34], [4.9, 12.77, 19.34], [2.73, 15.56, 21.01], [0.01, 13.68, 21.01], [4.68, 15.46, 21.01], [1.95, 13.78, 21.01], [0.0, 16.53, 22.68], [2.73, 12.71, 22.68], [2.17, 16.47, 22.68], [4.9, 12.77, 22.68], [2.73, 15.56, 24.35], [0.01, 13.68, 24.35], [4.68, 15.46, 24.35], [1.95, 13.78, 24.35], [5.44, 16.55, 25.99], [2.77, 12.7, 25.99], [2.16, 16.47, 25.97], [4.94, 12.76, 25.99], [2.73, 15.57, 27.62], [0.09, 13.65, 27.66], [4.68, 15.41, 27.69], [2.03, 13.77, 27.7], [0.05, 16.72, 29.14], [3.0, 12.66, 29.24], [2.09, 16.51, 29.15], [5.07, 12.69, 29.23], [1.15, 3.52, 52.88], [1.15, 6.46, 51.32], [3.87, 5.05, 51.46], [1.15, 3.51, 49.8], [3.88, 4.96, 48.28], [1.15, 6.42, 46.7], [1.15, 3.49, 46.7], [3.88, 4.96, 45.12], [1.15, 3.49, 43.54], [1.15, 6.42, 41.96], [3.88, 4.96, 41.96], [1.15, 3.49, 40.39], [3.88, 4.96, 38.8], [1.15, 6.42, 37.23], [1.15, 3.49, 37.23], [4.16, 4.97, 35.62], [1.53, 3.63, 34.09], [0.56, 7.13, 31.33], [4.58, 4.85, 32.52], [2.12, 3.79, 31.29], [3.88, 16.67, 52.88], [3.87, 2.07, 51.32], [1.15, 0.66, 51.46], [3.87, 16.67, 49.8], [1.15, 0.57, 48.28], [3.88, 2.03, 46.7], [3.88, 16.65, 46.7], [1.15, 0.57, 45.12], [3.88, 16.65, 43.54], [3.88, 2.03, 41.96], [1.15, 0.57, 41.96], [3.88, 16.65, 40.39], [1.15, 0.57, 38.8], [3.88, 2.03, 37.23], [3.88, 16.65, 37.23], [1.17, 0.76, 35.64], [3.78, 16.9, 34.18], [4.74, 1.86, 31.59], [1.89, 0.9, 32.52], [3.11, 16.02, 31.05], [1.15, 12.29, 52.88], [1.15, 15.23, 51.32], [3.87, 13.82, 51.46], [1.15, 12.29, 49.8], [3.88, 13.73, 48.28], [1.15, 15.19, 46.7], [1.15, 12.27, 46.7], [3.88, 13.73, 45.12], [1.15, 12.27, 43.54], [1.15, 15.19, 41.96], [3.88, 13.73, 41.96], [1.15, 12.27, 40.39], [3.88, 13.73, 38.8], [1.15, 15.19, 37.23], [1.15, 12.27, 37.23], [3.69, 13.76, 35.84], [0.73, 12.37, 34.18], [0.83, 15.6, 33.18], [3.39, 13.91, 32.93], [0.42, 13.26, 31.24], [3.88, 7.9, 52.88], [3.87, 10.84, 51.32], [1.15, 9.44, 51.46], [3.87, 7.9, 49.8], [1.15, 9.34, 48.28], [3.88, 10.8, 46.7], [3.88, 7.88, 46.7], [1.15, 9.34, 45.12], [3.88, 7.88, 43.54], [3.88, 10.8, 41.96], [1.15, 9.34, 41.96], [3.88, 7.88, 40.39], [1.15, 9.34, 38.8], [3.88, 10.8, 37.23], [3.88, 7.88, 37.23], [1.05, 9.39, 35.56], [3.84, 7.78, 33.81], [3.09, 11.08, 32.12], [0.38, 9.83, 32.43], [3.54, 8.86, 30.44]], "relaxed_positions_A": [[2.82, 3.64, 7.93], [0.09, 2.21, 7.93], [4.62, 3.78, 7.6], [1.89, 2.07, 7.61], [5.43, 4.88, 9.24], [2.7, 0.97, 9.24], [2.15, 4.76, 9.35], [4.87, 1.09, 9.35], [2.74, 3.85, 11.02], [0.01, 2.0, 11.02], [4.68, 3.78, 10.97], [1.96, 2.07, 10.97], [0.0, 4.84, 12.66], [2.73, 1.01, 12.66], [2.17, 4.77, 12.66], [4.9, 1.08, 12.66], [2.73, 3.86, 14.33], [0.01, 1.99, 14.33], [4.68, 3.76, 14.33], [1.95, 2.09, 14.33], [0.0, 4.84, 16.0], [2.73, 1.01, 16.0], [2.17, 4.77, 16.0], [4.9, 1.08, 16.0], [2.73, 3.86, 17.67], [0.01, 1.99, 17.67], [4.68, 3.76, 17.67], [1.95, 2.09, 17.67], [0.0, 4.84, 19.34], [2.73, 1.01, 19.34], [2.17, 4.77, 19.34], [4.9, 1.08, 19.34], [2.73, 3.86, 21.01], [0.01, 1.99, 21.01], [4.68, 3.76, 21.01], [1.95, 2.09, 21.01], [0.0, 4.84, 22.68], [2.73, 1.01, 22.68], [2.17, 4.77, 22.68], [4.9, 1.08, 22.68], [2.73, 3.86, 24.35], [0.01, 1.99, 24.35], [4.68, 3.76, 24.35], [1.95, 2.09, 24.35], [5.4, 4.82, 26.08], [2.68, 1.01, 26.06], [2.13, 4.77, 25.99], [4.86, 1.09, 26.0], [2.6, 3.8, 27.66], [5.33, 1.99, 27.71], [4.55, 3.77, 27.77], [1.83, 2.04, 27.75], [5.24, 4.79, 29.56], [2.59, 1.02, 29.5], [1.9, 4.68, 29.23], [4.72, 1.1, 29.32], [2.82, 9.48, 7.93], [0.09, 8.06, 7.93], [4.62, 9.63, 7.6], [1.89, 7.91, 7.61], [5.43, 10.72, 9.24], [2.7, 6.82, 9.24], [2.15, 10.61, 9.35], [4.87, 6.94, 9.35], [2.74, 9.7, 11.02], [0.01, 7.85, 11.02], [4.68, 9.63, 10.97], [1.96, 7.92, 10.97], [0.0, 10.69, 12.66], [2.73, 6.86, 12.66], [2.17, 10.62, 12.66], [4.9, 6.93, 12.66], [2.73, 9.71, 14.33], [0.01, 7.84, 14.33], [4.68, 9.61, 14.33], [1.95, 7.93, 14.33], [0.0, 10.69, 16.0], [2.73, 6.86, 16.0], [2.17, 10.62, 16.0], [4.9, 6.93, 16.0], [2.73, 9.71, 17.67], [0.01, 7.84, 17.67], [4.68, 9.61, 17.67], [1.95, 7.93, 17.67], [0.0, 10.69, 19.34], [2.73, 6.86, 19.34], [2.17, 10.62, 19.34], [4.9, 6.93, 19.34], [2.73, 9.71, 21.01], [0.01, 7.84, 21.01], [4.68, 9.61, 21.01], [1.95, 7.93, 21.01], [0.0, 10.69, 22.68], [2.73, 6.86, 22.68], [2.17, 10.62, 22.68], [4.9, 6.93, 22.68], [2.73, 9.71, 24.35], [0.01, 7.84, 24.35], [4.68, 9.61, 24.35], [1.95, 7.93, 24.35], [0.03, 10.67, 26.06], [2.71, 6.86, 25.99], [2.21, 10.61, 26.01], [4.89, 6.93, 26.0], [2.81, 9.76, 27.68], [5.44, 7.82, 27.69], [4.76, 9.62, 27.8], [1.95, 7.97, 27.72], [0.27, 10.67, 29.49], [2.75, 6.52, 29.05], [2.38, 10.65, 29.34], [4.79, 6.91, 29.27], [2.82, 15.33, 7.93], [0.09, 13.91, 7.93], [4.62, 15.48, 7.6], [1.89, 13.76, 7.61], [5.43, 16.57, 9.24], [2.7, 12.67, 9.24], [2.15, 16.46, 9.35], [4.87, 12.78, 9.35], [2.74, 15.54, 11.02], [0.01, 13.7, 11.02], [4.68, 15.48, 10.97], [1.96, 13.76, 10.97], [0.0, 16.53, 12.66], [2.73, 12.71, 12.66], [2.17, 16.47, 12.66], [4.9, 12.77, 12.66], [2.73, 15.56, 14.33], [0.01, 13.68, 14.33], [4.68, 15.46, 14.33], [1.95, 13.78, 14.33], [0.0, 16.53, 16.0], [2.73, 12.71, 16.0], [2.17, 16.47, 16.0], [4.9, 12.77, 16.0], [2.73, 15.56, 17.67], [0.01, 13.68, 17.67], [4.68, 15.46, 17.67], [1.95, 13.78, 17.67], [0.0, 16.53, 19.34], [2.73, 12.71, 19.34], [2.17, 16.47, 19.34], [4.9, 12.77, 19.34], [2.73, 15.56, 21.01], [0.01, 13.68, 21.01], [4.68, 15.46, 21.01], [1.95, 13.78, 21.01], [0.0, 16.53, 22.68], [2.73, 12.71, 22.68], [2.17, 16.47, 22.68], [4.9, 12.77, 22.68], [2.73, 15.56, 24.35], [0.01, 13.68, 24.35], [4.68, 15.46, 24.35], [1.95, 13.78, 24.35], [5.44, 16.55, 26.0], [2.77, 12.7, 26.0], [2.16, 16.47, 25.96], [4.94, 12.76, 25.99], [2.73, 15.57, 27.62], [0.09, 13.65, 27.66], [4.68, 15.42, 27.69], [2.03, 13.77, 27.7], [0.04, 16.72, 29.16], [2.99, 12.66, 29.24], [2.09, 16.52, 29.12], [5.07, 12.7, 29.23], [1.15, 3.5, 52.93], [1.15, 6.44, 51.37], [3.88, 5.04, 51.51], [1.15, 3.5, 49.85], [3.88, 4.94, 48.33], [1.15, 6.4, 46.75], [1.15, 3.48, 46.75], [3.88, 4.94, 45.18], [1.15, 3.48, 43.59], [1.15, 6.4, 42.02], [3.88, 4.94, 42.02], [1.15, 3.48, 40.44], [3.88, 4.94, 38.85], [1.15, 6.4, 37.28], [1.15, 3.48, 37.28], [4.17, 4.97, 35.65], [1.55, 3.64, 34.13], [0.57, 7.14, 31.32], [4.61, 4.86, 32.52], [2.12, 3.83, 31.31], [3.88, 16.66, 52.93], [3.88, 2.06, 51.37], [1.15, 0.65, 51.51], [3.87, 16.66, 49.85], [1.15, 0.56, 48.33], [3.88, 2.02, 46.75], [3.88, 16.64, 46.75], [1.15, 0.56, 45.18], [3.88, 16.64, 43.59], [3.88, 2.02, 42.02], [1.15, 0.56, 42.02], [3.88, 16.64, 40.44], [1.15, 0.56, 38.85], [3.88, 2.02, 37.28], [3.88, 16.64, 37.28], [1.15, 0.77, 35.66], [3.74, 16.86, 34.22], [4.77, 1.85, 31.6], [1.94, 0.91, 32.5], [3.06, 15.97, 31.03], [1.15, 12.28, 52.93], [1.15, 15.22, 51.37], [3.88, 13.81, 51.51], [1.15, 12.27, 49.85], [3.88, 13.72, 48.33], [1.15, 15.18, 46.75], [1.15, 12.25, 46.75], [3.88, 13.72, 45.18], [1.15, 12.25, 43.59], [1.15, 15.18, 42.02], [3.88, 13.72, 42.02], [1.15, 12.25, 40.44], [3.88, 13.72, 38.85], [1.15, 15.18, 37.28], [1.15, 12.25, 37.28], [3.68, 13.74, 35.87], [0.73, 12.37, 34.21], [0.8, 15.63, 33.16], [3.36, 13.89, 32.94], [0.39, 13.25, 31.26], [3.88, 7.89, 52.93], [3.88, 10.83, 51.37], [1.15, 9.42, 51.51], [3.87, 7.89, 49.85], [1.15, 9.33, 48.33], [3.88, 10.79, 46.75], [3.88, 7.87, 46.75], [1.15, 9.33, 45.18], [3.88, 7.87, 43.59], [3.88, 10.79, 42.02], [1.15, 9.33, 42.02], [3.88, 7.87, 40.44], [1.15, 9.33, 38.85], [3.88, 10.79, 37.28], [3.88, 7.87, 37.28], [1.04, 9.37, 35.58], [3.82, 7.78, 33.82], [3.06, 11.08, 32.08], [0.36, 9.84, 32.41], [3.53, 8.88, 30.42]], "largest_force_eV_per_A": 0.039}, "notes_on_the_results": {"warnings": ["The joined cell has rearranged, moving an atom of Na in Na₃Sb by 1.5 Å, and another search could end elsewhere."]}, "run_times": ["structure search with the learned potential PET-MAD and D3 (248 atoms): 648 s on 16 vCPUs (AMD EPYC).", "r²SCAN+rVV10 potentials and edges of a bulk crystal in our DFT code, 2 runs (8 atoms): 4 to 9 s each on 16 vCPUs (AMD EPYC).", "HSE06 band edges of a bulk crystal in our DFT code, 2 runs (8 atoms): 10 to 22 s each on 16 vCPUs (AMD EPYC).", "r²SCAN+rVV10 relaxation of a slab in our DFT code, 2 runs (248 atoms): 586 to 956 s each on 60 vCPUs (Intel Xeon).", "r²SCAN+rVV10 single point of a slab in our DFT code, 2 runs (248 atoms): 243 to 323 s each on 60 vCPUs (Intel Xeon).", "r²SCAN+rVV10 relaxation of a slab in our DFT code, 3 runs (80 to 168 atoms): 80 to 214 s each on 16 vCPUs (AMD EPYC).", "r²SCAN+rVV10 single point of a slab in our DFT code, 3 runs (80 to 168 atoms): 35 to 213 s each on 16 vCPUs (Intel Xeon)."]}